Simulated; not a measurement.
{"formula": "BaBi7Ti6O24", "space_group": "P1", "property": "band gap", "method": {"name": "HSE06, without phonons or spin–orbit coupling, but for the values that name the coupling", "program": "dft", "known_error": "We have no test on such magnets, and in our tests on 44 magnetic insulators of 3d metals HSE06 missed the measured gap by 0.7 eV on average."}, "notes": ["The least direct gap is taken within one spin.", "That is with the moments along c, and is only an estimate, since a magnet's band edges may be other states in the two methods.", "Coordinates of k are in the reciprocal axes of the conventional cell.", "The remaining notes are on the crystal's structure and ground state.", "r²SCAN can choose the wrong magnetic order, or give one to a crystal that really has none."], "caution": "The crystal's structure or ground state is in some doubt; see the notes after the results.", "values": {"band_gap_eV": 0.87, "gap_type": "between opposite spins", "valence_top_at": "zone-boundary point k = (0.5, −0.5, 0.5)", "conduction_bottom_at": "zone-boundary point k = (0, 0, 0.5)", "least_direct_gap_eV": 1.16, "least_direct_gap_at": "zone-boundary point k = (0, 0, 0.5)", "band_gap_with_spin_orbit_eV": 0.87, "sizes_of_the_largest_moments_within_atomic_spheres_μB": {"O": 0.26}}, "structure": {"cell": {"a": 5.39, "b": 5.407, "c": 17.317, "alpha": 99.02, "beta": 90.39, "gamma": 90.18}, "sites": [["Ba", "1a", 0.0038, -0.0096, -0.0021], ["Bi", "1a", 0.0101, 0.7908, 0.6893], ["Bi", "1a", 0.4817, 0.2895, 0.6898], ["Bi", "1a", 0.4819, 0.5859, 0.2638], ["Bi", "1a", 0.5123, 0.7045, 0.5396], ["Bi", "1a", 0.5247, 0.4523, 0.9695], ["Bi", "1a", 0.9723, 0.2062, 0.5395], ["Bi", "1a", 0.9887, 0.106, 0.2525], ["Ti", "1a", 0.0039, 0.425, 0.8539], ["Ti", "1a", 0.476, 0.1922, 0.3802], ["Ti", "1a", 0.4809, 0.0675, 0.1294], ["Ti", "1a", 0.4889, 0.9131, 0.8538], ["Ti", "1a", 0.9904, 0.5686, 0.1279], ["Ti", "1a", 0.988, 0.7039, 0.3809], ["O", "1a", 0.0132, 0.3707, 0.7524], ["O", "1a", 0.069, 0.6862, 0.253], ["O", "1a", 0.178, 0.0167, 0.3818], ["O", "1a", 0.1783, 0.291, 0.1349], ["O", "1a", 0.2361, 0.0196, 0.6171], ["O", "1a", 0.2392, 0.6915, 0.8822], ["O", "1a", 0.2677, 0.795, 0.12], ["O", "1a", 0.2508, 0.1978, 0.8856], ["O", "1a", 0.2509, 0.5196, 0.6174], ["O", "1a", 0.2811, 0.5102, 0.3768], ["O", "1a", 0.4134, 0.169, 0.2541], ["O", "1a", 0.4758, 0.8748, 0.7522], ["O", "1a", 0.5172, 0.0856, 0.0249], ["O", "1a", 0.5593, 0.2585, 0.482], ["O", "1a", 0.6942, 0.9124, 0.3441], ["O", "1a", 0.6971, 0.395, 0.1631], ["O", "1a", 0.7363, 0.0232, 0.6176], ["O", "1a", 0.7357, 0.1961, 0.8845], ["O", "1a", 0.734, 0.6798, 0.8816], ["O", "1a", 0.7715, 0.8879, 0.1486], ["O", "1a", 0.7498, 0.5233, 0.6175], ["O", "1a", 0.7572, 0.4292, 0.3458], ["O", "1a", 0.9219, 0.7587, 0.4834], ["O", "1a", 0.9192, 0.5044, 0.0227]], "relaxed_in": "r²SCAN", "starting_structure": "a guess, made by putting other elements into another crystal's structure, and relaxing or resizing it with learned potentials"}, "ground_state": {"method": "r²SCAN", "program": "dft", "energy_above_hull_meV_per_atom": 20, "band_gap_eV": 0.29, "band_gap_with_spin_orbit_eV": 0.29, "magnetic_order": "ferromagnetic", "kind_of_order_is_decided_in_this_method": false}, "notes_on_the_results": {"notes": ["The valence top is in the majority spin, and the conduction bottom in the other.", "Spin–orbit coupling doesn't change the gap in r²SCAN on this structure, and so is taken not to change HSE06's.", "The coupling changes the ground state's gap by at most a third, and on average narrows its direct gaps by under a third of the least one, so the bands are taken not to be inverted by it.", "The remaining notes are on the crystal's structure and ground state.", "The magnetic order is undecided, since the lowest states are too close to rank with confidence.", "The gap depends on the order: in r²SCAN and on the same k-points, another state, with opposed spins and no net moment, has a gap that is 0.17 eV wider.", "The ground state's band edges weren't searched for again with spin–orbit coupling, so its gap with that may be too wide."]}, "run_times": {"this_property": ["HSE06 single point with band energies, 2 runs (38 atoms, 16 k-points, spin-polarised): 2.1 min (bands at 8 k-points) and 2.5 min (bands at 7 k-points) on 32 vCPUs (AMD EPYC).", "PBEsol+U single point (38 atoms, 9 k-points, spin-polarised): 37 s on 4 vCPUs (AMD EPYC).", "HSE06 single point (38 atoms, 16 k-points, spin-polarised): 2.2 min on 16 vCPUs (AMD EPYC).", "Together these used 3.1 vCPU-hours."]}}